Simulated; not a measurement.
{"property": "energy of slip along a plane", "host": "MoP", "host_structure": "WC-type", "slip": "slip by 1/3[1 1 -2 0] on (0 0 0 1)", "series": ["The slip by 1/3[1 1 -2 0] on (0 0 0 1) in WC-type crystals", "Slip in WC-type MoP"], "definition": "It's the generalised stacking-fault energy: the excess over the perfect crystal, for each unit of area, as the crystal above a plane slips on that below. Its highest value is the unstable fault energy, and isn't a dislocation's Peierls barrier. On the straight path the atoms and the cell relax only along the normal. Its second half mirrors its first. On the free path they also relax sideways, at right angles to the vector. No atom relaxes along the vector, and the plane keeps its smallest cell, so a lower route may exist. This slip was chosen for its wide gap and short vector, and needn't be one that the crystal uses.", "method": "r²SCAN, with plane waves and PAW, in a leaning periodic cell of 14 atoms with no vacuum, and one slip plane in its 22 Å. The learned potential PET-MAD mapped 121 shifts, up to 1.1 Å to either side of the straight path. Its lowest route gave the free path's starts. The plane waves faded out smoothly about a cutoff of 450 eV, with Gaussian smearing of 0.2 eV, and energies are taken to zero width. It was relaxed on 10×10×1 (generalised) k-points, and its energy is on 17×17×2 (generalised). The DFT code's search for lower electronic states ran on each final structure, and included magnetic ones. PBEsol, RPBE and LDA repeated the highest points as single points on r²SCAN's structures, at 300, 300 and 300 eV. The structures were scaled by 0.994 for PBEsol, 1.007 for RPBE and 0.989 for LDA, which brings the pure host to that functional's own volume. There is no spin–orbit coupling, and no vibration or temperature. Neighbours are listed out to 2.99 Å, or to 1.22 times the nearest one's distance if that is more.", "known_errors": "The energy of slip hasn't been checked against measurements. Cells half as long again moved six curves' tops by 0.3% on average. A search on a wider grid, with about four times the points, found no lower unbroken path for any of 20 curves drawn at random.", "geometry_r2SCAN": {"vector_in_the_printed_cells_ang": [-3.236, 0.0, 0.0], "its_length_ang": 3.236, "gap_between_the_atomic_planes_ang": 1.59}, "straight_path": {"highest_energy_mJ_per_m2": {"r2SCAN": 2563, "PBEsol": 2618, "RPBE": 2266, "LDA": 2699}, "agreement": "The methods agree on the sign. They span 433, or 17% of their mean size.", "its_share_of_the_vector": 0.5, "steepest_slope_r2SCAN_GPa": 32.02, "curve_r2SCAN": {"share_of_the_vector": [0.083, 0.167, 0.25, 0.333, 0.417, 0.48, 0.5], "energy_mJ_per_m2": [374, 1188, 1978, 2442, 2551, 2562, 2563], "restoring_stress_GPa": [25.03, 31.42, 24.46, 8.52, 1.44, 0.18, 0.0], "expansion_along_the_normal_ang": [0.03, 0.12, 0.24, 0.44, 0.56, 0.58, 0.59], "shortest_distance_across_the_plane_ang": ["Mo–P 2.33", "Mo–P 2.29", "Mo–P 2.30", "Mo–P 2.37", "Mo–P 2.42", "Mo–P 2.43", "Mo–P 2.43"]}, "at_the_highest_point_r2SCAN": {"on_the_coarser_mesh_mJ_per_m2": 2427, "nearest_inequivalent_atoms": [{"element": "Mo", "height_ang": -4.25, "neighbours_ang": "3 P at 2.444, 3 P at 2.501", "bader_charge_e": 0.81}, {"element": "P", "height_ang": -2.59, "neighbours_ang": "3 Mo at 2.375, 3 Mo at 2.501", "bader_charge_e": -0.87}, {"element": "Mo", "height_ang": -1.12, "neighbours_ang": "3 P at 2.375, 1 P at 2.430", "bader_charge_e": 0.76}, {"element": "P", "height_ang": 1.12, "neighbours_ang": "1 Mo at 2.430, 3 Mo at 2.450", "bader_charge_e": -0.71}, {"element": "Mo", "height_ang": 2.71, "neighbours_ang": "6 P at 2.451", "bader_charge_e": 0.84}, {"element": "P", "height_ang": 4.3, "neighbours_ang": "6 Mo at 2.451", "bader_charge_e": -0.84}], "cell_ang": [[3.236, 0.0, 0.0], [1.618, 2.802, 0.0], [-1.618, 0.0, 22.854]], "atoms_ang": ["P 3.236 1.868 0.717", "Mo 0.000 0.000 2.311", "P 3.236 1.868 3.918", "Mo 0.000 0.000 5.494", "P 3.236 1.868 7.157", "Mo 0.000 0.000 8.623", "P 1.618 1.868 10.866", "Mo 1.618 0.000 12.452", "P 1.618 1.868 14.041", "Mo 1.618 0.000 15.627", "P 1.618 1.868 17.206", "Mo 1.618 0.000 18.803", "P 1.618 1.868 20.385", "Mo 1.618 0.000 21.983"]}}, "free_path": {"highest_energy_mJ_per_m2": {"r2SCAN": 2279, "PBEsol": 2241, "RPBE": 2051, "LDA": 2285}, "agreement": "The methods agree on the sign. They span 234, or 11% of their mean size.", "its_share_of_the_vector": 0.4, "curve_r2SCAN": {"share_of_the_vector": [0.083, 0.167, 0.25, 0.333, 0.4, 0.417, 0.5, 0.583, 0.667, 0.75, 0.833, 0.917], "energy_mJ_per_m2": [356, 1053, 1716, 2165, 2279, 2271, 2165, 2271, 2165, 1716, 1053, 356], "restoring_stress_GPa": [22.8, 25.85, 21.6, 9.68, -0.6, -2.98, 0.0, 2.98, -9.68, -21.6, -25.85, -22.8], "expansion_along_the_normal_ang": [0.03, 0.09, 0.13, 0.18, 0.15, 0.12, 0.06, 0.12, 0.18, 0.13, 0.09, 0.03], "move_to_the_side_ang": [0.06, 0.21, 0.37, 0.57, 0.77, 0.81, 0.93, 0.81, 0.57, 0.37, 0.21, 0.06], "shortest_distance_across_the_plane_ang": ["Mo–P 2.35", "Mo–P 2.34", "Mo–P 2.35", "Mo–P 2.41", "Mo–P 2.46", "Mo–P 2.45", "Mo–P 2.50", "Mo–P 2.45", "Mo–P 2.41", "Mo–P 2.35", "Mo–P 2.34", "Mo–P 2.35"]}, "at_the_highest_point_r2SCAN": {"on_the_coarser_mesh_mJ_per_m2": 2109, "nearest_inequivalent_atoms": [{"element": "Mo", "height_ang": -4.04, "neighbours_ang": "3 P at 2.450, 3 P at 2.458", "bader_charge_e": 0.82}, {"element": "P", "height_ang": -2.45, "neighbours_ang": "2 Mo at 2.419, 3 Mo at 2.450, 1 Mo at 2.474", "bader_charge_e": -0.84}, {"element": "Mo", "height_ang": -0.89, "neighbours_ang": "2 P at 2.419, 1 P at 2.457, 1 P at 2.467, 1 P at 2.474, 1 P at 2.860", "bader_charge_e": 0.85}, {"element": "P", "height_ang": 0.89, "neighbours_ang": "2 Mo at 2.455, 3 Mo at 2.466, 1 Mo at 2.860", "bader_charge_e": -0.84}, {"element": "Mo", "height_ang": 2.49, "neighbours_ang": "2 P at 2.437, 1 P at 2.444, 1 P at 2.454, 2 P at 2.466", "bader_charge_e": 0.83}, {"element": "P", "height_ang": 4.06, "neighbours_ang": "2 Mo at 2.437, 1 Mo at 2.444, 3 Mo at 2.455", "bader_charge_e": -0.82}], "cell_ang": [[3.236, 0.0, 0.0], [1.618, 2.802, 0.0], [-1.294, -0.767, 22.414]], "atoms_ang": ["P 3.236 1.876 0.708", "Mo 0.000 0.008 2.298", "P 3.236 1.876 3.886", "Mo 0.000 0.008 5.484", "P 3.236 1.878 7.069", "Mo 0.000 -0.038 8.634", "P 1.941 1.091 10.405", "Mo 3.559 2.036 12.009", "P 1.941 1.108 13.578", "Mo 3.559 2.043 15.171", "P 1.941 1.108 16.757", "Mo 3.559 2.042 18.353", "P 1.941 1.108 19.941", "Mo 3.559 2.043 21.533"]}}, "perfect_crystal_r2SCAN": {"space_group": "P-6m2 (187)", "unstrained_cell_to_which_the_indices_refer": {"a_ang": 3.236, "b_ang": 3.236, "c_ang": 3.181, "alpha": 90.0, "beta": 90.0, "gamma": 120.0}, "bulk_modulus_at_fixed_shape_and_sites_GPa": 233, "atoms": [{"element": "P", "neighbours_ang": "6 Mo at 2.453", "bader_charge_e": -0.81}, {"element": "Mo", "neighbours_ang": "6 P at 2.453", "bader_charge_e": 0.81}]}, "run_times": ["r²SCAN relaxation of the perfect crystal, in the DFT code (2 atoms): 26 s on 8 vCPUs (AMD EPYC).", "a search of paths of slip on the learned potential PET-MAD (8 atoms): 33 s on 16 vCPUs (AMD EPYC).", "r²SCAN single points of the perfect crystal, in the DFT code (14 atoms): 104 s on 8 vCPUs (Intel Xeon).", "r²SCAN relaxations and single points along a slip, in the DFT code, 5 runs (14 atoms): 125 to 1,780 s each on 16 vCPUs (AMD EPYC, Intel Xeon).", "PBEsol search for the perfect crystal's volume, in the DFT code (2 atoms): 7 s on 8 vCPUs (Intel Xeon).", "PBEsol single points on r²SCAN's structures, in the DFT code (14 atoms): 168 s on 16 vCPUs (Intel Xeon).", "RPBE search for the perfect crystal's volume, in the DFT code (2 atoms): 7 s on 8 vCPUs (Intel Xeon).", "RPBE single points on r²SCAN's structures, in the DFT code (14 atoms): 119 s on 16 vCPUs (Intel Xeon).", "LDA search for the perfect crystal's volume, in the DFT code (2 atoms): 7 s on 8 vCPUs (Intel Xeon).", "LDA single points on r²SCAN's structures, in the DFT code (14 atoms): 188 s on 16 vCPUs (Intel Xeon)."]}